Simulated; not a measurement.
{"formula": "DyIrF7", "space_group": "P2_1", "property": "magnetic ordering temperature, exchange couplings and magnons", "method": {"name": "r²SCAN fit to collinear orders' energies, with a classical Monte Carlo", "program": "Our DFT code and UppASD 6.0.2", "known_error": "On insulators in our tests, it came within a quarter of the measured ordering temperature for 8 of 17, and was mostly too high."}, "notes": ["These values belong to the calculated collinear order, which may well not be the real one, and another order would have others.", "The couplings are from the energies of collinear orders, with the relaxed crystal held. 21 runs were made, in cells of up to 36 atoms. The k-meshes have 36 to 72 points.", "The Curie–Weiss temperature is much rougher than an ordering temperature, and can have the wrong sign where couplings compete.", "A coupling's neighbours are the number of such pairs that an atom of its first site has, on average.", "With the same couplings, quantum spins S would have mean-field and Curie–Weiss temperatures (S + 1)/S times as large as these classical ones.", "The values leave out spin–orbit coupling.", "The remaining notes are on the crystal's structure and ground state.", "Dy is calculated as trivalent, with its 4f electrons held in the core, so their moment and levels are left out. Its PAW file is pslibrary's, regenerated with an added f projector that was set by agreement with VASP.", "The ground state's values with spin–orbit coupling are our DFT code's without it, plus the changes that VASP finds in r²SCAN, since our DFT code can't add it with our PAW files that hold 4f electrons in the core.", "The magnetic orders were compared without spin–orbit coupling, which is strong on Ir, and can change which is lowest.", "r²SCAN can choose the wrong magnetic order, or give one to a crystal that really has none."], "caution": "The crystal's structure or ground state is in some doubt; see the notes after the results.", "values": {"curie_temperature_without_4f_moments_K": 4.7, "mean_field_temperature_without_4f_moments_K": 8.1, "curie_weiss_temperature_without_4f_moments_K": 8.1, "model_keeps_the_order": true, "magnon_bandwidth_meV": 9.4, "spin_wave_stiffness_meV_Å2": 11, "exchange_stiffness_pJ_per_m": 0.03, "mean_spins_with_what_they_induce_μB": {"Ir": 1.0}, "chief_couplings": [{"pair": "Ir–Ir", "distance_Å": 5.34, "neighbours": 2, "J_meV": 0.12}, {"pair": "Ir–Ir", "distance_Å": 5.37, "neighbours": 2, "J_meV": 0.53}, {"pair": "Ir–Ir", "distance_Å": 5.37, "neighbours": 2, "J_meV": 0.52}, {"pair": "Ir–Ir", "distance_Å": 5.56, "neighbours": 2, "J_meV": 0.0}, {"pair": "Ir–Ir", "distance_Å": 5.83, "neighbours": 2, "J_meV": 0.01}, {"pair": "Ir–Ir", "distance_Å": 6.87, "neighbours": 2, "J_meV": 0.01}, {"pair": "Ir–Ir", "distance_Å": 8.06, "neighbours": 2, "J_meV": -0.11}, {"pair": "Ir–Ir", "distance_Å": 8.08, "neighbours": 2, "J_meV": -0.04}, {"pair": "Ir–Ir", "distance_Å": 8.97, "neighbours": 2, "J_meV": 0.0}]}, "structure": {"cell": {"a": 5.831, "b": 5.559, "c": 8.081, "beta": 101.54}, "sites": [["Dy", "2a", 0.1575, 0, 0.1882], ["Ir", "2a", 0.3112, 0.993, 0.7241], ["F", "2a", 0.0421, 0.3019, 0.0193], ["F", "2a", 0.0331, 0.1854, 0.7086], ["F", "2a", 0.1205, 0.6956, 0.709], ["F", "2a", 0.2605, 0.9946, 0.4823], ["F", "2a", 0.3732, 0.995, 0.967], ["F", "2a", 0.4151, 0.3, 0.2707], ["F", "2a", 0.4844, 0.7795, 0.2639]], "relaxed_in": "r²SCAN", "starting_structure": "a guess, made by putting other elements into another crystal's structure, and relaxing or resizing it with learned potentials"}, "ground_state": {"method": "r²SCAN", "program": "our DFT code", "energy_above_hull_meV_per_atom": 0, "magnetic_order_without_4f_moments": "ferromagnetic", "kind_of_order_is_decided_in_this_method": false}, "notes_on_the_results": {"notes": ["They are fitted to E = −Σ J e·e over pairs of unit vectors, so a positive J favours parallel spins. There are 9 couplings, out to 9.0 Å, which take in those of longer bonds. The fit has no separate term for 2 bonds within that reach, the shortest at 8.06 Å, so their couplings are either missing or taken in by others. The fit misses the energies by 0.00 meV per spin, where those energies span 2.4 meV per spin. The 4f spins of Dy are left out, since those electrons are held in the core. So these results are for the other spins alone. In the real crystal the 4f spins couple to those, which can change the order, its temperature and its magnons, most where the other spins' own couplings are weak.", "All of one atom's couplings add up to: Ir +2.09 meV.", "In the model this order is stable against every small turn, so no spiral, canting or other order lies lower.", "The magnons are from linear spin-wave theory without anisotropy. Their stiffness is the geometric mean of three principal values that run from 8.0 to 13 meV Å².", "The remaining notes are on the crystal's structure and ground state.", "The magnetic order is undecided, since the lowest states are too close to rank with confidence.", "The gap depends on the order: in r²SCAN and on the same k-points, another state, with opposed spins and no net moment, has a gap that is 0.06 eV wider.", "Without a U, the gap in r²SCAN of a compound with moments on an open d shell can be several times too narrow.", "Spin–orbit coupling takes the ground state's largest spin moment from 0.51 to 0.29 μB, as VASP has it in r²SCAN."]}, "run_times": {"this_property": ["Our DFT code, r²SCAN single point, 21 runs (spin-polarised): from 16 s (18 atoms, 72 k-points) to 93 s (36 atoms, 40 k-points) on 16 vCPUs (Intel Xeon), summing to 18 min.", "UppASD, classical Heisenberg Monte Carlo temperature scan with the model's ground state and spin waves (2 spins and 18 couplings per cell, supercells of some thousands of spins): 17 s on 16 vCPUs (AMD EPYC).", "Together these used 4.9 vCPU-hours."]}}